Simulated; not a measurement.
{"formula": "NiRuSi2", "space_group": "P2_1", "property": "Bader charges", "method": {"name": "r²SCAN, with Bader's analysis of the density", "program": "our DFT code", "known_error": "In our tests on over 100 crystals, our DFT code's and VASP's mean charges of an element differed by 0.01 e in the median, and by about 0.3 e at most, in perchlorates, where our DFT code's match a calculation with all the electrons."}, "notes": ["A Bader charge is not an oxidation state: in a salt it's usually smaller, and in an alloy it also counts how the atoms share the space.", "Our own script averages the atoms' charges, and gives any maximum of the density on a bond between two like atoms of a non-metal or metalloid to those atoms.", "Electrons between the atoms, as in an electride, count as an atom's unless the density has a maximum there."], "caution": "The crystal's structure or ground state is in some doubt; see the notes after the results.", "values": {"mean_charges_e": {"Ni": -0.26, "Ru": -0.93, "Si": 0.59}, "mean_basin_volumes_Å3": {"Ni": 11.0, "Ru": 15.7, "Si": 10.6}}, "structure": {"cell": {"a": 4.566, "b": 4.611, "c": 4.56, "beta": 89.93}, "sites": [["Ni", "2a", 0.1435, 0, 0.101], ["Ru", "2a", 0.3486, 0.7093, 0.6218], ["Si", "2a", 0.152, 0.1965, 0.5929], ["Si", "2a", 0.3296, 0.51, 0.0995]], "relaxed_in": "r²SCAN", "starting_structure": "a guess, made by putting other elements into another crystal's structure, and relaxing or resizing it with learned potentials"}, "ground_state": {"method": "r²SCAN", "program": "our DFT code", "energy_above_hull_meV_per_atom": 0, "magnetic_order": "none"}, "notes_on_the_results": {"notes": ["The remaining notes are on the crystal's structure and ground state.", "The ground state's bands, in r²SCAN, touch or overlap only slightly, and that functional can close a real gap."]}, "run_times": {"this_property": ["Our DFT code, r²SCAN single point with Bader charges (8 atoms, 896 k-points): 27 s on 16 vCPUs (AMD EPYC)."]}}